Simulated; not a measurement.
{"subject": "Segregation of O to the Σ9 (221)[1-10] symmetric tilt boundary of Rh (fcc)", "series": ["Guests at the Σ9 (221)[1-10] symmetric tilt boundary of Rh (fcc), in which the guest changes", "O at the grain boundaries of Rh (fcc), in which the boundary changes", "O at the Σ9 (221)[1-10] symmetric tilt boundary of fcc metals, in which the host changes"], "method": "Plane-wave PAW r²SCAN, at a cutoff of 540 eV, with no spin–orbit coupling, zero-point energy or entropy. The periodic cell has 152 sites and one guest for every 0.87 nm² of the boundary, 9.7 Å from its images. Its size is fixed, and its second boundary, whose atoms are held, is 12.3 Å away. The learned potential PET-MAD proposed forms at the boundary from 56 starts. r²SCAN relaxed 6 of those forms, mostly the likeliest to be lowest. The perfect crystal, in a cell of 108 sites, was searched likewise. The starts had the guest both on sites and in holes, and an atom that it replaces goes to the perfect crystal. A guest beside a vacancy wasn't tried, and a large one may lie lower there. Relaxations ran to 0.015 eV/Å, looser than the program's default, on 4 k-points with a Gaussian smearing of 0.25 eV. Each energy is a single point on 28 k-points, at a smearing of 0.15 eV, with a search for lower electronic states, extrapolated to no smearing. In those the program solves a few k-points and interpolates to the rest, which isn't its default, and the search's trials take a coarser mesh. The other cells' meshes are about as dense. The other methods are such single points on r²SCAN's lowest structures, scaled to their own volume of Rh: PBEsol (510 eV, lengths × 0.9943) and RPBE (510 eV, lengths × 1.0142). Neighbours are an element's atoms up to 1.25 times as far as its nearest. A segregation energy is a form's energy less that of the guest's lowest form in the perfect crystal, so a negative one means that the boundary binds it. Whether the guest would dissolve or precipitate isn't tested.", "known_errors": "In our tests on 14 cases in metals, twice the area moved the lowest segregation energy by 0.04 eV on average (6% of the mean size, and at most 0.20 eV), and the change in the work of separation by 0.05 eV on average (5% of the mean size, and at most 0.39 eV). Harder searches on other potentials found a form over 0.05 eV lower, in the bulk or at the boundary, in none of 40 random cases, and on the faces in 1 of 40.", "lab_check": "This sort missed its lab check, of segregation energies in metals. Differences between guests' enthalpies in one metal were off by 0.43 eV, or 139% of their measured size. The median of three of our higher-energy boundaries stood for a polycrystal. Ours is the lowest site's energy at 0 K, while a measurement is made hot, and averages over many sites.", "clean_boundary": {"method": "r²SCAN", "crystal": "fcc", "sigma": 9, "disorientation_deg": 38.94, "energy_J_m2": 1.179, "excess_volume_A": 0.27, "work_of_separation_J_m2": 3.84, "roomiest_hole_radius_A": 2.08, "roomiest_hole_radius_in_the_bulk_A": 1.9, "repeat_in_coincidence_cells": 1, "found_by": "A search of 1,850 trials on interatomic potentials, ranked by the learned PET-MAD, varied the grains' slide, the boundary's number of atoms and its repeat, at the crystal's composition. r²SCAN relaxed the lowest candidates, and this is the lowest of those that ended soundly, or the simplest that ties with it."}, "in_the_perfect_crystal": [{"form": "interstitial", "r²SCAN": {"nearest_site_of_the_clean_cell_A": 1.64, "guest_to_neighbours_A": {"Rh": [1.91, 1.91, 1.91, 1.91]}, "guest_Voronoi_volume_A3": 10.2, "largest_move_of_the_host_A": 0.26, "guest_Bader_charge_e": -0.87}}, {"form": "in place of Rh", "r²SCAN": {"site_without_the_guest": {"neighbours": "12 Rh at a mean 2.69 Å", "Voronoi_volume_A3": 13.7}, "guest_off_that_site_A": 1.05, "guest_to_neighbours_A": {"Rh": [1.97, 1.97, 1.97]}, "guest_Voronoi_volume_A3": 12.9, "largest_move_of_the_host_A": 0.07, "guest_Bader_charge_e": -0.8, "above_the_lowest_eV": 0.29}}], "at_the_boundary": [{"form": "interstitial, 0.9 Å from the plane", "such_places_per_nm2": 9.23, "r²SCAN": {"nearest_site_of_the_clean_cell_A": 1.87, "guest_to_neighbours_A": {"Rh": [2.04, 2.07, 2.07, 2.08, 2.09]}, "guest_Voronoi_volume_A3": 11.0, "largest_move_of_the_host_A": 0.21, "guest_Bader_charge_e": -0.88, "segregation_energy_eV": -0.99}}, {"form": "interstitial, 0.8 Å from the plane", "such_places_per_nm2": 9.23, "r²SCAN": {"nearest_site_of_the_clean_cell_A": 1.9, "guest_to_neighbours_A": {"Rh": [2.03, 2.03, 2.04, 2.12, 2.51, 2.52]}, "guest_Voronoi_volume_A3": 10.7, "largest_move_of_the_host_A": 0.14, "guest_Bader_charge_e": -0.89, "segregation_energy_eV": -0.94}}, {"form": "interstitial, 0.4 Å from the plane", "such_places_per_nm2": 9.23, "r²SCAN": {"nearest_site_of_the_clean_cell_A": 1.96, "guest_to_neighbours_A": {"Rh": [2.05, 2.07, 2.07, 2.14, 2.14]}, "guest_Voronoi_volume_A3": 10.5, "largest_move_of_the_host_A": 0.12, "guest_Bader_charge_e": -0.9, "segregation_energy_eV": -0.93}}, {"form": "interstitial, on the plane", "such_places_per_nm2": 9.23, "r²SCAN": {"nearest_site_of_the_clean_cell_A": 1.68, "guest_to_neighbours_A": {"Rh": [1.94, 1.95, 1.96, 1.96]}, "guest_Voronoi_volume_A3": 11.4, "largest_move_of_the_host_A": 0.27, "guest_Bader_charge_e": -0.87, "segregation_energy_eV": -0.74}}, {"form": "in place of Rh, on the plane (the roomiest site)", "such_places_per_nm2": 9.23, "r²SCAN": {"site_without_the_guest": {"neighbours": "10 Rh at a mean 2.66 Å", "Voronoi_volume_A3": 14.9}, "guest_off_that_site_A": 1.29, "guest_to_neighbours_A": {"Rh": [2.03, 2.04, 2.04, 2.24]}, "guest_Voronoi_volume_A3": 13.5, "largest_move_of_the_host_A": 0.29, "guest_Bader_charge_e": -0.84, "segregation_energy_eV": -0.58}}, {"form": "in place of Rh, 0.8 Å from the plane", "such_places_per_nm2": 9.23, "r²SCAN": {"site_without_the_guest": {"neighbours": "10 Rh at a mean 2.63 Å", "Voronoi_volume_A3": 14.1}, "guest_off_that_site_A": 1.08, "guest_to_neighbours_A": {"Rh": [1.98, 2.0, 2.01]}, "guest_Voronoi_volume_A3": 13.4, "largest_move_of_the_host_A": 0.17, "guest_Bader_charge_e": -0.84, "segregation_energy_eV": -0.56}}], "lowest_form": {"segregation_energy_eV": {"r²SCAN": -0.99, "PBEsol": -1.23, "RPBE": -0.96}, "agreement": "The methods agree on the sign. In r²SCAN, PBEsol and RPBE the boundary binds the guest. They span 0.27 eV, or 22% of the largest."}, "cohesion": {"method": "The cell is parted at the weakest cut that was found for the clean boundary (others may be as weak) by 13 Å of vacuum, with a dipole correction, and relaxed. The change in the work of separation is the guest's energy on the faces less that in its lowest form at the boundary (Rice and Wang's measure), so a positive one strengthens it and a negative one embrittles it. This is ideal brittle parting, with no plasticity, and it matters only as far as the guest gathers there. r²SCAN relaxed 3 of the potential's forms on the faces.", "lab_check": "This sort passed its lab check, of the sign of a guest's effect on cohesion in metals. Most of those measurements are loose, and the size of the change is unchecked.", "doubts": ["Some of these results are doubtful; see the notes after them."], "with_the_guest_in_its_lowest_form_on_or_just_under_either_face": {"form": "added, 1.1 Å beyond the outermost plane of a face", "r²SCAN": {"guest_to_neighbours_A": {"Rh": [1.98, 1.99, 2.0]}, "largest_move_of_the_host_A": 0.1, "guest_Bader_charge_e": -0.81, "change_in_work_function_eV": 0.28, "segregation_energy_eV": -3.3}, "change_in_work_of_separation_eV_per_guest": {"r²SCAN": -2.32, "PBEsol": -2.46, "RPBE": -2.39}, "at_this_coverage": {"r²SCAN": {"J_m2": -0.43, "percent_of_the_clean_work": -11.2}}, "agreement": "The methods agree on the sign. In r²SCAN, PBEsol and RPBE it lowers the work of separation of the boundary. They span 0.14 eV, or 6% of the largest."}, "with_the_guest_left_where_that_cut_finds_it": "the same form", "notes_on_the_results": {"doubts": ["In r²SCAN, on the faces, the cell without the guest is magnetic, which may be an artefact."]}}, "structure": {"about": "The lowest form at the boundary, relaxed in r²SCAN, in Å, from the guest outwards. The boundary is normal to z.", "cell": [[5.375, 8.062, 0.0], [-5.375, 8.062, 0.0], [0.0, 0.0, 24.61]], "atoms": "O 0.00 0.00 0.00; Rh 0.00 1.87 -0.82; Rh 0.00 -2.02 0.46; Rh -1.39 -0.47 -1.47; Rh 1.39 -0.47 -1.47; Rh 0.00 0.05 2.09; Rh 1.35 2.25 1.49; Rh -1.36 2.25 1.49; Rh 2.69 -1.86 0.39; Rh -2.69 -1.86 0.39; Rh 2.70 1.74 -0.76; Rh -2.71 1.74 -0.76; Rh 2.69 0.05 2.03; Rh -2.70 0.05 2.03; Rh 0.00 -2.74 -2.13; Rh 0.00 0.90 -3.37; Rh 1.36 -2.28 2.65; Rh -1.37 -2.28 2.65; Rh -1.36 -4.04 -0.22; Rh 1.36 -4.04 -0.22; Rh 1.34 4.08 -0.20; Rh -1.34 4.08 -0.20; Rh 4.04 -0.45 -1.44; Rh -4.04 -0.45 -1.44; Rh -2.68 -2.70 -2.11; Rh 2.68 -2.70 -2.11; Rh -1.35 3.13 -2.72; Rh 1.35 3.13 -2.72; Rh -2.69 0.88 -3.33; Rh 2.69 0.88 -3.34; Rh 1.35 1.35 3.95; Rh -1.35 1.35 3.95; Rh 1.34 -1.36 -3.99; Rh -1.34 -1.36 -4.00; Rh 0.00 -0.90 4.55; Rh 0.00 3.59 3.30; Rh 2.69 -0.90 4.55; Rh -2.69 -0.90 4.55; Rh 0.00 -4.47 3.30; Rh 2.69 3.59 3.30; Rh -2.69 3.59 3.30; Rh 0.00 5.37 -2.10; Rh 4.03 1.34 3.95; Rh -4.04 1.34 3.95; Rh -1.34 -4.96 -2.72; Rh 1.34 -4.96 -2.72; Rh -4.03 -1.35 -4.00; Rh 4.03 -1.35 -4.00; Rh 1.35 2.24 -5.24; Rh -1.35 2.24 -5.24; Rh 0.00 -3.61 -4.62; Rh 0.00 0.01 -5.88; Rh 1.34 -5.85 1.48; Rh -1.35 -5.86 1.48; Rh -1.35 -3.13 5.18; Rh 1.34 -3.13 5.18; Rh 0.00 6.24 0.38; Rh 0.00 -6.34 -0.76; Rh 0.00 4.46 -4.61; Rh 0.00 2.69 5.84; Rh 2.68 -3.60 -4.62; Rh -2.69 -3.60 -4.62; Rh -2.69 0.01 -5.87; Rh 2.69 0.01 -5.87; Rh 1.33 5.78 2.62; Rh -1.34 5.78 2.62; Rh 1.34 0.43 6.45; Rh -1.35 0.43 6.45; Rh 2.69 2.69 5.84; Rh -2.69 2.69 5.84; Rh -1.34 -2.25 -6.50; Rh 1.34 -2.25 -6.50; Rh 1.34 4.93 5.18; Rh -1.34 4.93 5.18; Rh 0.00 -1.79 7.10; Rh 4.03 0.43 6.45; Rh -4.03 0.43 6.45; Rh 2.69 -1.79 7.08; Rh -2.69 -1.79 7.08; Rh 0.00 -7.18 -3.34; Rh 0.00 -5.37 5.84; Rh -1.34 -5.84 -5.24; Rh 1.34 -5.84 -5.24; Rh 0.00 3.58 -7.14; Rh -1.34 1.36 -7.78; Rh 1.34 1.35 -7.78; Rh 0.00 -8.01 2.03; Rh 0.00 -0.89 -8.38; Rh 2.69 3.58 -7.15; Rh -2.69 3.58 -7.15; Rh 0.00 -4.49 -7.15; Rh 0.00 7.16 4.55; Rh 0.00 1.79 8.33; Rh 1.34 -4.01 7.72; Rh -1.34 -4.01 7.72; Rh 1.34 4.05 7.72; Rh -1.34 4.05 7.72; Rh 1.34 5.82 -6.49; Rh -1.35 5.82 -6.49; Rh 2.69 -0.89 -8.38; Rh -2.69 -0.89 -8.38; Rh 4.03 1.35 -7.78; Rh -4.03 1.35 -7.78; Rh 2.69 1.79 8.33; Rh -2.69 1.79 8.33; Rh 1.34 -0.45 8.99; Rh -1.35 -0.45 8.99; Rh 0.00 6.27 7.08; Rh 1.34 -3.14 -9.03; Rh -1.34 -3.14 -9.03; Rh 4.03 -0.45 8.99; Rh -4.03 -0.45 8.99; Rh 0.00 -8.05 -5.88; Rh 0.00 -2.67 9.63; Rh 0.00 2.74 -9.70; Rh 2.69 -2.67 9.62; Rh -2.69 -2.67 9.62; Rh 1.34 4.92 -9.02; Rh -1.34 4.92 -9.02; Rh -1.34 0.40 -10.28; Rh 1.34 0.40 -10.28; Rh 0.00 -6.27 8.33; Rh -2.69 2.73 -9.70; Rh 2.69 2.73 -9.70; Rh 1.34 3.14 10.22; Rh -1.35 3.14 10.22; Rh 0.00 0.89 10.87; Rh 0.00 -1.76 -10.84; Rh 0.00 5.39 9.62; Rh 0.00 7.17 -8.38; Rh -4.03 0.40 -10.28; Rh 4.03 0.40 -10.28; Rh 0.00 -5.33 -9.70; Rh 2.69 0.89 10.87; Rh -2.69 0.89 10.87; Rh -2.69 -1.76 -10.84; Rh 2.69 -1.76 -10.84; Rh 1.34 -4.92 10.22; Rh -1.34 -4.92 10.22; Rh -1.34 -1.30 11.54; Rh 1.34 -1.30 11.54; Rh -1.34 2.27 -11.93; Rh 1.34 2.27 -11.93; Rh -4.03 -1.30 11.54; Rh 4.03 -1.30 11.54; Rh 0.00 6.30 -10.84; Rh 0.00 -3.63 12.12; Rh 0.00 4.43 12.12; Rh -2.69 -3.63 12.12; Rh 2.69 -3.63 12.12; Rh 0.00 -7.17 10.87; Rh -1.34 -5.79 -11.93; Rh 1.34 -5.79 -11.93"}, "run_times": ["relaxations with the learned potential PET-MAD, which propose the guest's sites, 3 runs (108 to 152 atoms): 64 to 253 s each on 16 vCPUs (AMD EPYC).", "r²SCAN relaxation, 4 runs (108 to 109 atoms): 141 to 276 s each on 8 vCPUs (AMD EPYC).", "r²SCAN single point, with a search for lower electronic states, in the DFT code, 2 runs (108 to 109 atoms): 40 to 45 s each on one H100.", "r²SCAN single point, with a search for lower electronic states, in the DFT code, 5 runs (108 to 153 atoms): 40 to 92 s each on one H200.", "PBEsol stresses of the perfect crystal, for its lattice, in the DFT code (1 atoms): 6 s on 16 vCPUs (AMD EPYC).", "PBEsol single point, with a search for lower electronic states, in the DFT code, 5 runs (108 to 153 atoms): 24 to 43 s each on one H200.", "RPBE stresses of the perfect crystal, for its lattice, in the DFT code (1 atoms): 5 s on 16 vCPUs (AMD EPYC).", "RPBE single point, with a search for lower electronic states, in the DFT code, 5 runs (109 to 153 atoms): 27 to 53 s each on one H200.", "RPBE single point, with a search for lower electronic states, in the DFT code (108 atoms): 22 s on one H100.", "r²SCAN relaxation, 6 runs (152 to 153 atoms): 16 to 58 s each on one H200.", "r²SCAN relaxation, 7 runs (152 to 153 atoms): 310 to 453 s each on 16 vCPUs (AMD EPYC, Intel Xeon).", "r²SCAN single point, with a search for lower electronic states, in the DFT code, 6 runs (152 to 153 atoms): 1,431 to 1,783 s each on 16 vCPUs (AMD EPYC, Intel Xeon).", "PBEsol single point, with a search for lower electronic states, in the DFT code (153 atoms): 735 s on 16 vCPUs (AMD EPYC)."]}